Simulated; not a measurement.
{"reaction": "Nb(CH3)3Cl2 + Zn(C2H5)2 → Nb(C2H5)(CH3)3Cl + Zn(C2H5)Cl", "what": "Exchange of ligands in the gas: Cl on Nb changes places with C2H5 on the Zn of Zn(C2H5)2.", "about": "One reaction of two uncharged molecules in the gas. The first is a precursor for atomic layer or chemical vapour deposition, a fragment of one or the product of its earlier exchanges, and the other a co-reactant, etchant, by-product or radical that it may meet. Such reactions run where doses overlap, and are only analogues of those on a surface. The reaction was listed by rule, so the same pair may react faster in another way, and its molecules may never have been made. Each is taken as a monomer, though some, such as BH3 and many of Al's, dimerise. Formulas show which atoms are joined, and no multiple bonds.", "method": {"program": "PySCF 2.15.1, in Gaussian basis sets with density fitting. Elements beyond Kr have scalar-relativistic core potentials, and lighter ones no relativity.", "search": "The learned potential OrbMol-v2 searched each molecule's shapes, conformers and spins. It sought the path from random guesses with the bonds half made, and by drawing the free molecules together, and followed each saddle down on both sides. Isomers of one complex are taken to interconvert freely.", "structures": "The lowest few forms of each molecule and the lowest path's saddles were relaxed in ωB97X-D3(BJ), in def2-TZVP with def2-SVP on C and H. So were that path's intermediates, and the reactants' complex and the deepest one where the potential binds them by over 34 kJ/mol, in one whole spin. That functional also gave the harmonic vibrations (by finite differences), the dipoles, the Mayer bond orders and the Hirshfeld charges, whose free atoms are spherical, spin-restricted Hartree–Fock ones.", "energies": "Single points on those structures in def2-TZVPD, with no counterpoise correction. ωB97M-V is the main method, and each molecule has the spin that is lowest in it. Open shells are unrestricted, and so is a singlet saddle, pair's complex or molecule with a partly filled d shell, where ωB97X-D3(BJ) finds that lower. Those states were tested for stability only in that functional, from which the others start. The d⁰ molecules of Cr, Ru and Os were tested too, unless a doubt says otherwise, but are taken as open shells only where all four functionals prefer that by 8 kJ/mol or more, since exact exchange favours it. Other singlet molecules are restricted and untested. r²SCAN has no exact exchange, and usually puts barriers too low. Spin–orbit coupling is left out, but for the levels of free O, OH and halogen atoms, which are from separate first-order PBE0 runs in our DFT code.", "CCSD(T)": "On restricted Hartree–Fock orbitals with a frozen core, in def2-TZVPP, plus MP2's change on going to def2-QZVPP. It isn't extrapolated to a complete basis. Transition metals' outer s and p shells, and the d shells of Ga to Br and In to I, are correlated in these valence bases with no counterpoise correction, which overbinds their saddles and complexes (by up to 26 kJ/mol, or 39%, in a few tests in MP2).", "thermal_terms": "Ideal gases at 1 bar, of rigid rotors with unscaled harmonic vibrations, each in one conformer. The entropy of modes under about 100 cm⁻¹ is damped by Grimme's formula. All the methods share these terms."}, "known_errors": ["Against measurements on small molecules, ωB97M-V missed three of our five marks. Its reaction enthalpies are off by 7 kJ/mol on average (8%) in 27 cases with no transition metal, which passed, and by 20 (24%) in 14 with one, which missed. Its 16 rates of abstraction are off threefold on average, which passed. Its 12 other rates are off twentyfold, and their changes between like cases by 106%, which missed. The worst are its only two of transition metals: Ti(NMe2)4 with NH3 is ten million times too slow, for no known reason, and Fe(CO)4 with H2, which changes spin, 20,000 times too fast. Its 20 activation energies are off by 7 kJ/mol (42%), which missed. In that order CCSD(T), which lacks that Ti case, is off by 6%, 16%, elevenfold, eightfold and 21%. Four more cases have no calculated rate. Nearly all the rates are of silanes and germanes, and none is of Mo, W, Ru, Rh or Ir, nor of an exchange between centres, a silylation, an addition to an oxo or a transfer of O.", "In 47 random cases with a rate, most of them small, a separate search from other random starts gave one over ten times higher in 1 (2%), by 300,000 times, and over ten times lower in 2.", "DFT refines only the potential's lowest saddle for a stage, unless that fails. "], "molecules": {"Nb(CH3)3Cl2": {"spin": "singlet", "reacting_bonds": ["Nb–Cl 2.32 Å, order 1.15"], "charges_e": ["Nb +0.79"], "dipole_D": 0.05, "symmetry_number": 6}, "Zn(C2H5)2": {"spin": "singlet", "reacting_bonds": ["Zn–C 1.96 Å, order 0.97"], "charges_e": ["Zn +0.48"], "dipole_D": 0.13, "symmetry_number": 2}, "Nb(C2H5)(CH3)3Cl": {"spin": "singlet", "reacting_bonds": ["Nb–C 2.14 Å, order 1.07"], "charges_e": ["Nb +0.78"], "dipole_D": 1.26, "symmetry_number": 1}, "Zn(C2H5)Cl": {"spin": "singlet", "reacting_bonds": ["Zn–Cl 2.11 Å, order 1.02"], "charges_e": ["Zn +0.50"], "dipole_D": 2.61, "symmetry_number": 1}}, "reaction_enthalpy_at_298_K_kJ_mol": {"ωB97M-V": 11.7, "PW6B95-D3(BJ)": 14.8, "PBE0-D3(BJ)": 14.0, "r²SCAN-D4": 19.6, "CCSD(T)": 14.5, "range": "7.9 kJ/mol, 53% of their mean size", "signs": "agree"}, "of_which_zero_point_kJ_mol": 3.6, "reaction_entropy_at_298_K_J_mol_K": -12.2, "ωB97M-V_reaction_free_energy_at_1_bar_kJ_mol": {"100 °C": 15.5, "200 °C": 15.6, "300 °C": 15.5, "400 °C": 15.2}, "paths": [{"whole_spin": "singlet", "tries": 240, "path": "The lowest found, which DFT didn't confirm whole, so it has no rate. A lower one may exist.", "stages": [{"saddle_between": "the reactants' complex and an intermediate that of the reacting bonds has only the old Nb–Cl and the new Nb–C, by descents in DFT", "imaginary_mode_cm-1": "57i", "enthalpy_over_the_free_reactants_at_298_K_kJ_mol": {"ωB97M-V": 15.9, "PW6B95-D3(BJ)": 11.0, "PBE0-D3(BJ)": 17.9, "r²SCAN-D4": 19.1, "range": "8.1 kJ/mol, 51% of their mean size", "signs": "agree"}, "of_which_zero_point_kJ_mol": 7.1, "entropy_at_298_K_J_mol_K": -213.3, "parting": ["Nb–Cl 2.57 Å, order 0.62", "Zn–C 2.27 Å, order 0.27"], "forming": ["Nb–C 2.32 Å, order 0.80", "Zn–Cl 2.30 Å, order 0.52"], "other_bonds_between_the_two": ["Nb–Zn 2.79 Å, order 0.16", "Nb–H 2.35 Å, order 0.12", "C–Zn 2.31 Å, order 0.27"], "charge_on_the_first_reactants_atoms_e": -0.07, "structure_Å": "Nb 0.00 0.00 0.00; C 2.26 -0.16 -0.17; H 3.11 0.10 0.49; H 2.15 0.76 -0.79; H 2.58 -0.97 -0.84; C -1.84 0.16 1.07; H -2.22 1.19 1.04; H -2.44 -0.44 0.34; H -1.96 -0.28 2.06; C 0.10 -1.59 -1.45; H -0.97 -1.85 -1.57; H 0.45 -1.16 -2.40; H 0.66 -2.50 -1.21; Cl -0.57 1.61 -1.55; Cl 0.00 -2.12 1.46; Zn 1.78 -0.77 2.00; C 3.19 -0.89 3.37; H 2.75 -1.29 4.30; H 3.93 -1.63 3.05; C 3.87 0.46 3.64; H 4.33 0.88 2.73; H 3.16 1.21 4.02; H 4.68 0.38 4.40; C 0.74 1.23 1.83; H 0.36 2.02 1.13; H 1.81 1.50 1.92; C 0.08 1.41 3.20; H 0.39 2.35 3.67; H -1.02 1.41 3.14; H 0.36 0.60 3.89"}], "lowest_complexes_found": [{"what": "the products' complex", "enthalpy_over_the_free_reactants_at_298_K_kJ_mol": {"ωB97M-V": -38.2, "PW6B95-D3(BJ)": -39.2, "PBE0-D3(BJ)": -27.9, "r²SCAN-D4": -21.2, "range": "18.0 kJ/mol, 57% of their mean size", "signs": "agree"}, "entropy_at_298_K_J_mol_K": -207.7, "parting": ["Nb–Cl 2.61 Å, order 0.57", "Zn–C 2.97 Å, order 0.05"], "forming": ["Nb–C 2.18 Å, order 1.00", "Zn–Cl 2.29 Å, order 0.56"], "other_bonds_between_the_two": ["Nb–C 2.63 Å, order 0.18", "Nb–H 2.21 Å, order 0.16", "Cl–Zn 2.32 Å, order 0.50"], "charge_on_the_first_reactants_atoms_e": -0.14}, {"what": "the reactants' complex", "enthalpy_over_the_free_reactants_at_298_K_kJ_mol": {"ωB97M-V": -22.2, "PW6B95-D3(BJ)": -24.7, "PBE0-D3(BJ)": -20.6, "r²SCAN-D4": -20.1, "range": "4.6 kJ/mol, 21% of their mean size", "signs": "agree"}, "entropy_at_298_K_J_mol_K": -173.1, "parting": ["Nb–Cl 2.34 Å, order 1.06", "Zn–C 1.96 Å, order 0.96"], "forming": ["Nb–C 4.01 Å, order 0.00", "Zn–Cl 2.95 Å, order 0.09"], "charge_on_the_first_reactants_atoms_e": 0.08}]}], "doubts": ["Some of these results are doubtful; see the notes after them."], "notes_on_the_results": {"doubts": ["DFT didn't confirm the potential's lowest saddle for a stage of the singlet path, so the one given is from its next, which was up to 39 kJ/mol higher.", "In DFT the singlet path stops at an intermediate, and the rest of the way wasn't followed, so a higher saddle may have been missed."]}, "run_times": ["search over shapes, conformers and spins, with the learned potential OrbMol-v2, 4 runs (9 to 21 atoms): 19 to 81 s each on 4 vCPUs (AMD EPYC).", "ωB97X-D3(BJ) relaxations and vibrations, and single points in four functionals, in PySCF, 3 runs (15 to 21 atoms): 303 to 1,684 s each on 8 vCPUs (AMD EPYC, Intel Xeon).", "ωB97X-D3(BJ) relaxations and vibrations, and single points in four functionals, in PySCF (9 atoms): 205 s on 4 vCPUs (AMD EPYC).", "search for a reaction's path, with the learned potential OrbMol-v2, 2 runs (30 atoms): 1,411 to 2,542 s each on 16 vCPUs (AMD EPYC, Intel Xeon).", "ωB97X-D3(BJ) saddle search and vibrations, and single points in four functionals, in PySCF (30 atoms): 18,383 s on 16 vCPUs (AMD EPYC).", "ωB97X-D3(BJ) relaxation of a complex, its vibrations, and single points in four functionals, in PySCF, 2 runs (30 atoms): 4,820 to 5,749 s each on 16 vCPUs (AMD EPYC, Intel Xeon).", "CCSD(T) in a triple-zeta basis, and MP2 in that and a quadruple-zeta one, in PySCF, 2 runs (15 atoms): 1,568 to 2,659 s each on 16 vCPUs (AMD EPYC, Intel Xeon).", "CCSD(T) in a triple-zeta basis, and MP2 in that and a quadruple-zeta one, in PySCF (21 atoms): 5,855 s on 32 vCPUs (Intel Xeon).", "CCSD(T) in a triple-zeta basis, and MP2 in that and a quadruple-zeta one, in PySCF (9 atoms): 350 s on 8 vCPUs (AMD EPYC)."]}